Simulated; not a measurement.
{"formula": "Na2Cm2Ti3O10", "space_group": "I4/mmm", "property": "Bader charges", "method": {"name": "r²SCAN, with Bader's analysis of the density", "program": "our DFT code", "known_error": "In our tests on over 100 crystals, our DFT code's and VASP's mean charges of an element differed by 0.01 e in the median, and by about 0.3 e at most, in perchlorates, where our DFT code's match a calculation with all the electrons."}, "notes": ["Sites are numbered by element in the order of the structure's list, and are given only where an element's atoms differ by 0.05 e or more.", "A Bader charge is not an oxidation state: in a salt it's usually smaller, and in an alloy it also counts how the atoms share the space.", "Our own script averages the atoms' charges, and gives any maximum of the density on a bond between two like atoms of a non-metal or metalloid to those atoms.", "The values leave out spin–orbit coupling.", "The remaining notes are on the crystal's structure and ground state.", "Nearly all the compounds of Cm from which the hull is built are copies of like elements' compounds, so a missing competing phase is likelier than usual.", "The gap in r²SCAN is typically 20 to 30% too narrow, by our tests.", "With spin–orbit coupling a gap in r²SCAN is usually too narrow, so it needn't be nearer the real one than the gap without.", "r²SCAN can choose the wrong magnetic order, or give one to a crystal that really has none."], "caution": "The crystal's structure or ground state is in some doubt; see the notes after the results.", "structure": {"cell": {"a": 3.814, "c": 28.447}, "sites": [["Na", "4e", 0, 0, 0.2881], ["Cm", "4e", 0, 0, 0.4246], ["Ti", "2a", 0, 0, 0], ["Ti", "4e", 0, 0, 0.147], ["O", "4c", 0, 0.5, 0], ["O", "4e", 0, 0, 0.0676], ["O", "4e", 0, 0, 0.2082], ["O", "8g", 0, 0.5, 0.132]], "relaxed_in": "r²SCAN", "starting_structure": "a guess, made by putting other elements into another crystal's structure, with its cell estimated from like compounds, by learned potentials and a fit to DFT's volumes"}, "values": {"mean_charges_e": {"Na": 0.89, "Cm": 2.16, "Ti": 2.31, "O": -1.3}, "charges_of_unlike_sites_e": {"O1": -1.31, "O2": -1.34, "O3": -1.25, "O4": -1.31}, "mean_basin_volumes_Å3": {"Na": 9.2, "Cm": 16.5, "Ti": 6.7, "O": 13.5}}, "ground_state": {"method": "r²SCAN", "program": "our DFT code", "energy_above_hull_meV_per_atom": 37, "magnetic_order": "antiferromagnetic"}, "notes_on_the_results": {"notes": ["The remaining notes are on the crystal's structure and ground state.", "The ground state's band edges weren't searched for again with spin–orbit coupling, so its gap with that may be too wide."]}, "run_times": {"this_property": ["Our DFT code, r²SCAN single point with Bader charges (34 atoms, 100 k-points, spin-polarised): 37 s on 16 vCPUs (Intel Xeon)."]}}